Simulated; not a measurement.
{"material": "I4/mmm Bi₂O₂Se(101) on R-3m RbLuO₂(0001)", "family": "junctions of semiconductors and insulators", "design": {"substrate": "RbLuO2", "film": "Bi2O2Se", "fit": 1}, "method": "One abrupt interface between two stoichiometric slabs in vacuum, at 0 K, with the film strained to the substrate. Indices are on the axes of each space group's standard setting. Each crystal was relaxed beforehand in r²SCAN+rVV10 in VASP. The learned potential PET-MAD ranked its faces and endings, and with D3 chose the arrangement, and but for magnetic metals and some other magnets set the film's thinning and inner displacements and each slab's far face, which DFT holds as they are. r²SCAN+rVV10 in our DFT code (PAW, 480 eV, dipole correction) relaxed up to 6 Å on each side of the interface, and the same atoms of each slab alone, for up to three pairs of endings. The values are those of the pair with the highest work of separation less the cost of its two cuts, which is the potential's less what the bare slabs gain in DFT. Band edges are those of the unstrained bulk crystals in HSE06, plus any spin–orbit shift, lined up by the atoms' potentials in each slab's middle, and followed to the interface along any field there. The spin–orbit shifts of Bi₂O₂Se are HSE06's own, on that build. They're how far the whole zone's edges move, against the mean potential, when the coupling is turned on. The spin–orbit shifts of RbLuO₂ are from r²SCAN in VASP.", "check_against_measurements": {"summary": "The valence offsets were compared with published measurements on 103 pairs, whatever face was measured, and the conduction offsets on 40, many of them derived from measured gaps. They were 0.91 and 0.93 eV off (root mean square). Half of the valence offsets were within 0.38 eV, but 19 missed by over 1 eV, and the worst by 3.9 eV. Sorted afterwards, those with a face that is said to be made neutral by a partly filled plane, or with a warning of a field, did no better than predicting no change, and those with a gap of over 6 eV were about 1.2 eV off. The work and the dipole are unchecked. About a fifth of the library was added after this comparison: most of its magnets, ordered alloys and semimetals, every crystal of over 24 atoms, and those with Pr, Nd or a noble gas.", "properties": {"valence offset": {"bar": "missed, with a mean error in a change of 0.92 eV, against a bar of 0.35 and 1.76 for predicting no change", "least_change_taken_as_resolved": "0.95 eV"}, "conduction offset": {"bar": "missed, with a mean error in a change of 0.70 eV, against a bar of 0.35 and 1.42 for predicting no change", "least_change_taken_as_resolved": "0.95 eV"}}}, "known_limit": "Where our DFT code holds a lanthanide's 4f shell in the core, it uses pslibrary's PAW files with an added f projector. That projector was set by agreement with VASP, so a repeat in VASP isn't wholly independent. Our DFT code often warns that a k-mesh, which is shifted off Γ, lacks the crystal's symmetry. For 107 bulk crystals with that warning, the HSE06 gaps were within 0.1 eV of VASP's. Its effect on the slabs is untested.", "warnings": ["The 4f electrons of Lu are held in the core, as for a trivalent atom, by pslibrary's PAW files with an added f projector that was set by agreement with VASP.", "Nothing tests how far the two crystals would react in time, or whether this interface could be grown. Other faces, endings or oxygen contents can give very different values."], "caution": "Some of these results are doubtful; see the notes after them.", "substrate": {"formula": "RbLuO2", "space_group": "R-3m", "lattice_lengths_A": null, "face": "(0001)", "cells_in_the_ending": 2, "outer_planes_before_relaxing": "Rb, O₂ at 2.1 Å", "on_the_relaxed_bare_face": "each element's outermost atom lies at a depth of 0.0 Å for Rb, 1.8 Å for O and 2.9 Å for Lu", "hse06_gap_eV": 5.17, "r2scan_rvv10_gap_without_spin_orbit_coupling_eV": 4.17, "spin_orbit_coupling_included": true, "bare_ionisation_energy_eV": 2.18, "bare_electron_affinity_eV": -2.99}, "film": {"formula": "Bi2O2Se", "space_group": "I4/mmm", "lattice_lengths_A": [3.884, 3.884, 12.224], "face": "(101)", "cells_in_the_ending": 1, "outer_planes_before_relaxing": "Bi, O at 0.4 Å, Se at 1.3 Å, O at 2.2 Å", "on_the_relaxed_bare_face": "each element's outermost atom lies at a depth of 0.0 Å for Bi, 0.2 Å for O and 1.1 Å for Se", "note": "The lattice lengths are the unstrained crystal's, and the bare levels the strained film's.", "hse06_gap_eV": 0.86, "r2scan_rvv10_gap_without_spin_orbit_coupling_eV": 0.85, "spin_orbit_coupling_included": true, "bare_ionisation_energy_eV": 4.87, "bare_electron_affinity_eV": 4.01}, "fit": null, "values": {"valence_offset_eV": null, "conduction_offset_eV": null, "work_of_separation_J_per_m2": 0.25, "shortest_distance_across_A": 3.18, "interface_dipole_eV": null, "alignment": null}, "standard_errors": {"valence_offset_eV": null, "conduction_offset_eV": null, "interface_dipole_eV": null}, "definitions": {"valence_offset_eV": "The film's valence edge less the substrate's.", "conduction_offset_eV": "The film's conduction edge less the substrate's.", "work_of_separation_J_per_m2": "The energy to part the interface into two relaxed slabs, with the film still strained.", "shortest_distance_across_A": "The shortest distance between an atom of the substrate and one of the film.", "interface_dipole_eV": "How far joining raises the film's levels against the substrate's, from where a common vacuum level puts them.", "standard_errors": "Rough allowances for tied endings, a field in a slab, charge in r²SCAN's bands or a semimetal's gap on the k-mesh. They aren't statistical, and leave out the method's own error."}, "search": ["the learned potential PET-MAD, with D3's dispersion, relaxed 32 placings, and has a work of separation of 0.53 J/m² for this one", "RbLuO₂(0001) is made neutral by a partly filled outer plane, and ends, before relaxing and in 2 cells of its face, in Rb, O₂ at 2.1 Å", "Bi₂O₂Se ends, before relaxing and in one cell of its face, in Bi, O at 0.4 Å, Se at 1.3 Å, O at 2.2 Å"], "other_endings": [], "bonding": "shortest distance across 3.18 Å (O–Rb, the film's atom first); contacts within 1.17 times their covalent radii and 0.7 Å of both atoms' shortest: O–Rb 2.5 per nm² at 3.18–3.19 Å, Bi–Rb 6.4 per nm² at 3.38–4.01 Å, Se–Rb 1.3 per nm² at 3.97 Å", "structure": {"cell_A": [[-8.416, 2.915, 0.0], [-1.683, -8.746, 0.0], [0.0, 0.0, 56.0]], "symbols": "Rb O O Lu Lu O O Rb Rb O O Lu Lu O O Rb Rb O O Lu Lu O O Rb Rb O O Lu Lu O O Rb Rb O O Lu Lu O O Rb Rb O O Lu Lu O O Rb Rb O O Lu Lu O O Rb Rb O O Lu Lu O O Rb Rb O O Lu Lu O O Rb Rb O O Lu Lu O O Rb Rb O O Lu Lu O O Rb Rb O O Lu Lu O O Rb Bi O Se O Bi Bi O Se O Bi Bi O Se O Bi Bi O Se O Bi Bi O Se O Bi Bi O Se O Bi Bi O Se O Bi Bi O Se O Bi Bi O Se O Bi Bi O Se O Bi Bi O Se O Bi Bi O Se O Bi Bi O Se O Bi Bi O Se O Bi Bi O Se O Bi Bi O Se O Bi Bi O Se O Bi Bi O Se O Bi", "substrate_atoms": 96, "positions_from_the_learned_potential_A": [[-6.83, -5.89, 6.99], [-6.7, 1.97, 8.95], [-5.1, -6.83, 8.87], [-5.04, -4.85, 9.95], [-5.07, 0.96, 10.05], [-6.72, -5.82, 11.18], [-6.76, -0.01, 11.14], [-5.05, -6.8, 13.23], [-6.73, 1.94, 13.23], [-5.05, 0.97, 15.34], [-5.05, -4.86, 15.34], [-6.73, 0.0, 16.45], [-6.73, -5.83, 16.45], [-5.05, -6.8, 17.56], [-6.73, 1.94, 17.56], [-5.05, -4.86, 19.67], [-5.05, 0.97, 19.67], [-6.74, -5.84, 21.67], [-6.72, 0.02, 21.67], [-6.75, 1.94, 22.92], [-5.04, -6.8, 22.87], [-5.1, -4.88, 23.92], [-5.03, 0.98, 23.94], [-6.74, -5.82, 26.03], [-3.46, -0.06, 6.99], [-5.01, -0.95, 8.95], [-1.74, -1.0, 8.87], [-3.36, -7.77, 9.95], [-3.38, -1.95, 10.05], [-3.35, 0.01, 11.18], [-5.08, -2.93, 11.14], [-1.68, -0.97, 13.23], [-5.05, -0.97, 13.23], [-3.37, -1.94, 15.34], [-3.37, -7.77, 15.34], [-5.05, -2.92, 16.45], [-3.37, 0.0, 16.45], [-1.68, -0.97, 17.56], [-5.05, -0.97, 17.56], [-3.37, -7.77, 19.67], [-3.37, -1.94, 19.67], [-3.37, -0.0, 21.66], [-5.02, -2.92, 21.68], [-5.06, -0.98, 22.84], [-1.67, -0.96, 22.85], [-3.43, -7.82, 23.98], [-3.34, -1.93, 23.94], [-3.6, -0.2, 25.84], [-8.51, -2.97, 6.99], [-1.65, -6.78, 8.95], [-6.79, -3.92, 8.87], [-6.72, -1.94, 9.95], [-8.43, -4.87, 10.05], [-8.4, -2.91, 11.18], [-0.03, -0.01, 11.14], [-6.73, -3.89, 13.23], [-1.68, -6.8, 13.23], [-8.42, -4.86, 15.34], [-6.73, -1.94, 15.34], [-10.1, -5.83, 16.45], [-8.42, -2.92, 16.45], [-6.73, -3.89, 17.56], [-1.68, -6.8, 17.56], [-6.73, -1.94, 19.67], [-8.42, -4.86, 19.67], [-8.45, -2.93, 21.68], [-10.09, -5.81, 21.73], [-1.7, -6.81, 22.98], [-6.71, -3.9, 22.8], [-6.73, -1.95, 23.84], [-8.35, -4.83, 23.98], [-8.05, -2.8, 25.83], [-1.78, -2.97, 6.99], [-3.33, -3.86, 8.95], [-8.47, -1.0, 8.87], [-8.41, 0.98, 9.95], [-1.7, -4.87, 10.05], [-1.67, -2.91, 11.18], [-3.39, -5.85, 11.14], [-8.42, -0.97, 13.23], [-3.37, -3.89, 13.23], [-1.68, -4.86, 15.34], [-8.42, 0.97, 15.34], [-3.37, -5.83, 16.45], [-1.68, -2.92, 16.45], [-8.42, -0.97, 17.56], [-3.37, -3.89, 17.56], [-8.42, 0.97, 19.67], [-1.68, -4.86, 19.67], [-1.7, -2.93, 21.68], [-3.34, -5.83, 21.75], [-3.37, -3.91, 22.96], [-8.42, -0.96, 22.82], [-8.44, 0.94, 23.91], [-1.61, -4.83, 24.02], [-1.51, -2.77, 26.05], [-7.84, 2.18, 49.01], [-8.88, 0.14, 48.81], [-5.42, -1.95, 47.92], [-7.38, 1.43, 47.02], [-8.48, -0.56, 46.79], [-9.99, -5.72, 45.53], [-0.91, -2.01, 45.22], [-6.1, -0.79, 44.31], [-7.93, 2.38, 43.38], [-0.58, -2.58, 42.96], [-7.15, -2.84, 41.98], [-1.5, -0.97, 41.58], [-6.71, 0.28, 40.66], [-1.81, -8.22, 39.74], [-1.2, -1.51, 39.32], [-7.77, -1.77, 38.34], [-5.49, -1.85, 37.94], [-7.33, 1.35, 37.02], [-7.48, -2.29, 36.09], [-1.82, -0.44, 35.68], [-8.39, -0.7, 34.7], [-6.11, -0.78, 34.29], [-8.04, 2.57, 33.3], [-8.08, -1.2, 32.42], [-5.75, -1.39, 32.16], [-0.52, -2.67, 30.85], [-6.67, 0.22, 30.57], [-1.91, -8.04, 29.58], [-8.61, -0.38, 28.77], [-6.27, -0.58, 28.61], [-2.79, -2.68, 49.01], [-3.83, -4.71, 48.81], [-8.78, -3.9, 47.92], [-2.33, -3.43, 47.02], [-3.43, -5.42, 46.79], [-3.25, -1.83, 45.53], [-4.27, -3.95, 45.22], [-9.46, -2.74, 44.31], [-2.88, -2.48, 43.38], [-3.95, -4.52, 42.96], [-2.1, -7.7, 41.98], [-4.87, -2.92, 41.58], [-1.66, -4.58, 40.66], [-3.49, -1.41, 39.74], [-4.56, -3.45, 39.32], [-2.72, -6.63, 38.34], [-8.85, -3.79, 37.94], [-2.28, -3.51, 37.02], [-2.43, -7.15, 36.09], [-5.18, -2.38, 35.68], [-3.34, -5.56, 34.7], [-9.47, -2.72, 34.29], [-2.96, -2.33, 33.28], [-3.06, -6.08, 32.44], [-9.1, -3.38, 32.18], [-3.92, -4.57, 30.98], [-1.66, -4.6, 30.67], [-3.57, -1.24, 29.48], [-3.57, -5.19, 28.88], [-1.32, -5.42, 28.71], [-6.15, -4.62, 49.01], [-7.2, -6.66, 48.81], [-2.05, -0.01, 47.92], [-5.7, -5.37, 47.02], [-5.11, 1.38, 46.79], [-6.62, -3.78, 45.53], [-7.64, -5.89, 45.22], [-4.41, -7.6, 44.31], [-6.24, -4.43, 43.38], [-7.31, -6.47, 42.96], [-3.79, -0.89, 41.98], [-8.24, -4.86, 41.58], [-5.03, -6.53, 40.66], [-6.86, -3.36, 39.74], [-7.93, -5.4, 39.32], [-4.4, 0.18, 38.34], [-2.12, 0.1, 37.94], [-5.65, -5.46, 37.02], [-4.11, -0.34, 36.09], [-8.55, -4.33, 35.68], [-5.02, 1.24, 34.7], [-4.42, -7.58, 34.29], [-6.34, -4.27, 33.28], [-4.75, 0.71, 32.42], [-2.37, 0.52, 32.17], [-7.25, -6.56, 30.83], [-5.01, -6.56, 30.65], [-6.96, -3.2, 29.48], [-5.18, 1.59, 28.76], [-4.51, -7.27, 28.68]], "relaxed_positions_A": [[-6.83, -5.89, 6.99], [-6.7, 1.97, 8.95], [-5.1, -6.83, 8.87], [-5.04, -4.85, 9.95], [-5.07, 0.96, 10.05], [-6.72, -5.82, 11.18], [-6.76, -0.01, 11.14], [-5.05, -6.8, 13.23], [-6.73, 1.94, 13.23], [-5.05, 0.97, 15.34], [-5.05, -4.86, 15.34], [-6.73, 0.0, 16.45], [-6.73, -5.83, 16.45], [-5.05, -6.8, 17.56], [-6.73, 1.94, 17.56], [-5.05, -4.86, 19.67], [-5.05, 0.97, 19.67], [-6.74, -5.86, 21.74], [-6.71, 0.01, 21.76], [-6.74, 1.92, 22.94], [-5.03, -6.81, 22.85], [-5.1, -4.89, 23.93], [-5.01, 0.97, 23.99], [-6.69, -5.83, 25.92], [-3.46, -0.06, 6.99], [-5.01, -0.95, 8.95], [-1.74, -1.0, 8.87], [-3.36, -7.77, 9.95], [-3.38, -1.95, 10.05], [-3.35, 0.01, 11.18], [-5.08, -2.93, 11.14], [-1.68, -0.97, 13.23], [-5.05, -0.97, 13.23], [-3.37, -1.94, 15.34], [-3.37, -7.77, 15.34], [-5.05, -2.92, 16.45], [-3.37, 0.0, 16.45], [-1.68, -0.97, 17.56], [-5.05, -0.97, 17.56], [-3.37, -7.77, 19.67], [-3.37, -1.94, 19.67], [-3.37, -0.02, 21.73], [-5.01, -2.93, 21.77], [-5.06, -0.99, 22.88], [-1.66, -0.98, 22.83], [-3.42, -7.83, 23.95], [-3.32, -1.94, 23.98], [-3.45, -0.14, 25.78], [-8.51, -2.97, 6.99], [-1.65, -6.78, 8.95], [-6.79, -3.92, 8.87], [-6.72, -1.94, 9.95], [-8.43, -4.87, 10.05], [-8.4, -2.91, 11.18], [-0.03, -0.01, 11.14], [-6.73, -3.89, 13.23], [-1.68, -6.8, 13.23], [-8.42, -4.86, 15.34], [-6.73, -1.94, 15.34], [-10.1, -5.83, 16.45], [-8.42, -2.92, 16.45], [-6.73, -3.89, 17.56], [-1.68, -6.8, 17.56], [-6.73, -1.94, 19.67], [-8.42, -4.86, 19.67], [-8.44, -2.94, 21.75], [-10.07, -5.82, 21.8], [-1.69, -6.82, 22.98], [-6.71, -3.91, 22.81], [-6.74, -1.96, 23.88], [-8.34, -4.84, 24.0], [-8.11, -2.86, 25.77], [-1.78, -2.97, 6.99], [-3.33, -3.86, 8.95], [-8.47, -1.0, 8.87], [-8.41, 0.98, 9.95], [-1.7, -4.87, 10.05], [-1.67, -2.91, 11.18], [-3.39, -5.85, 11.14], [-8.42, -0.97, 13.23], [-3.37, -3.89, 13.23], [-1.68, -4.86, 15.34], [-8.42, 0.97, 15.34], [-3.37, -5.83, 16.45], [-1.68, -2.92, 16.45], [-8.42, -0.97, 17.56], [-3.37, -3.89, 17.56], [-8.42, 0.97, 19.67], [-1.68, -4.86, 19.67], [-1.7, -2.94, 21.75], [-3.33, -5.84, 21.82], [-3.37, -3.91, 22.97], [-8.41, -0.97, 22.82], [-8.44, 0.93, 23.91], [-1.6, -4.84, 24.03], [-1.49, -2.81, 25.93], [-7.85, 2.19, 49.04], [-8.9, 0.15, 48.84], [-5.43, -1.95, 47.95], [-7.39, 1.43, 47.05], [-8.49, -0.56, 46.82], [-10.0, -5.72, 45.56], [-0.92, -2.0, 45.24], [-6.11, -0.79, 44.34], [-7.94, 2.38, 43.41], [-0.59, -2.58, 42.99], [-7.17, -2.84, 42.01], [-1.52, -0.97, 41.61], [-6.73, 0.28, 40.69], [-1.82, -8.21, 39.77], [-1.21, -1.51, 39.35], [-7.78, -1.77, 38.37], [-5.5, -1.84, 37.96], [-7.34, 1.35, 37.05], [-7.49, -2.29, 36.12], [-1.83, -0.44, 35.7], [-8.4, -0.7, 34.73], [-6.12, -0.78, 34.32], [-8.07, 2.6, 33.37], [-8.1, -1.17, 32.46], [-5.77, -1.36, 32.16], [-0.54, -2.65, 30.85], [-6.7, 0.24, 30.59], [-1.94, -8.0, 29.7], [-8.62, -0.37, 28.81], [-6.28, -0.51, 28.59], [-2.8, -2.67, 49.04], [-3.85, -4.71, 48.84], [-8.8, -3.89, 47.95], [-2.34, -3.43, 47.05], [-3.44, -5.42, 46.82], [-3.27, -1.83, 45.56], [-4.29, -3.95, 45.24], [-9.48, -2.73, 44.34], [-2.89, -2.48, 43.41], [-3.96, -4.52, 42.99], [-2.12, -7.69, 42.01], [-4.88, -2.91, 41.61], [-1.68, -4.58, 40.69], [-3.51, -1.41, 39.77], [-4.58, -3.45, 39.35], [-2.73, -6.62, 38.37], [-8.87, -3.79, 37.96], [-2.3, -3.51, 37.05], [-2.44, -7.14, 36.12], [-5.2, -2.38, 35.7], [-3.35, -5.55, 34.73], [-9.48, -2.72, 34.32], [-2.99, -2.29, 33.37], [-3.08, -6.05, 32.48], [-9.1, -3.34, 32.18], [-3.94, -4.56, 30.97], [-1.68, -4.58, 30.69], [-3.63, -1.19, 29.61], [-3.58, -5.19, 28.92], [-1.31, -5.37, 28.71], [-6.17, -4.62, 49.04], [-7.21, -6.65, 48.84], [-2.06, -0.01, 47.95], [-5.71, -5.37, 47.05], [-5.13, 1.39, 46.82], [-6.63, -3.77, 45.56], [-7.65, -5.89, 45.24], [-4.43, -7.59, 44.34], [-6.26, -4.42, 43.41], [-7.33, -6.46, 42.99], [-3.8, -0.89, 42.01], [-8.25, -4.86, 41.61], [-5.04, -6.52, 40.69], [-6.87, -3.35, 39.77], [-7.94, -5.39, 39.35], [-4.42, 0.18, 38.37], [-2.13, 0.1, 37.96], [-5.66, -5.45, 37.05], [-4.12, -0.34, 36.12], [-8.56, -4.33, 35.7], [-5.03, 1.25, 34.73], [-4.43, -7.58, 34.32], [-6.38, -4.24, 33.37], [-4.79, 0.75, 32.46], [-2.39, 0.54, 32.18], [-7.28, -6.55, 30.85], [-5.05, -6.53, 30.68], [-7.01, -3.14, 29.61], [-5.22, 1.59, 28.8], [-4.55, -7.25, 28.7]], "largest_force_eV_per_A": 0.029}, "notes_on_the_results": {"warnings": ["Alone, the slab of RbLuO₂ carries a field, by which its bare levels were moved 0.13 eV.", "Alone, the slab of RbLuO₂ has states deep in its gap, as a face that isn't fully reconstructed does. Its bare levels, the dipole and the work may therefore be far from a real surface's, and so may the line-up where the crystals hardly bond.", "The slab of Bi₂O₂Se carries a field. The values are less sure for that.", "The comparison with measurements had no search of the whole zone, and took every spin–orbit shift from r²SCAN, so it doesn't test how the edges of Bi₂O₂Se are found here."], "why_null": "Values of lattice_lengths_A, fit, valence_offset_eV, conduction_offset_eV, interface_dipole_eV and alignment that aren't known to be sound are left out."}, "run_times": ["structure search with the learned potential PET-MAD and D3 (186 atoms): 532 s on 16 vCPUs (AMD EPYC).", "r²SCAN+rVV10 potentials and edges of a bulk crystal in our DFT code (4 atoms): 2 s on 16 vCPUs (AMD EPYC).", "HSE06 band edges of a bulk crystal in our DFT code (4 atoms): 14 s on 16 vCPUs (AMD EPYC).", "r²SCAN+rVV10 potentials and edges of a bulk crystal in our DFT code (5 atoms): 5 s on 16 vCPUs (AMD EPYC).", "HSE06 band edges of a bulk crystal in our DFT code (5 atoms): 6 s on 16 vCPUs (AMD EPYC).", "r²SCAN+rVV10 relaxation of a slab in our DFT code, 2 runs (96 to 186 atoms): 380 to 3,918 s each on 16 vCPUs (AMD EPYC).", "r²SCAN+rVV10 single point of a slab in our DFT code (186 atoms): 3,048 s on 60 vCPUs (Intel Xeon).", "r²SCAN+rVV10 single point of a slab in our DFT code (96 atoms): 1,273 s on 16 vCPUs (Intel Xeon).", "r²SCAN+rVV10 relaxation of a slab in our DFT code (90 atoms): 79 s on 16 vCPUs (Intel Xeon).", "r²SCAN+rVV10 single point of a slab in our DFT code (90 atoms): 257 s on 16 vCPUs (Intel Xeon).", "HSE06 band edges of RbLuO₂, at listed points and over the zone, in our DFT code (4 atoms): 18 s on 16 vCPUs (Intel Xeon).", "HSE06 band edges of Bi₂O₂Se, at listed points and over the zone, in our DFT code (5 atoms): 14 s on 16 vCPUs (AMD EPYC).", "HSE06 band edges of Bi₂O₂Se over the zone, without and with spin–orbit coupling, each started from r²SCAN, in our DFT code (5 atoms): 34 s on 16 vCPUs (Intel Xeon)."]}